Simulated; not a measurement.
{"property": "how strain changes a point defect's energies", "host": "wurtzite AlN", "formula": "AlN", "defect": "Be on a site of Al paired with Si on a site of Al", "symbol": "Be_Al–Si_Al", "method": "Plane-wave PAW DFT, in a supercell of 300 sites with one k-point at Γ, Gaussian smearing of 0.01 eV and no symmetry, at 0 K and without vibrations, dispersion or spin–orbit coupling. Each charge starts from its own lowest site, structure and spin, which a search of many sites, rebonded shapes and random moves had found in r²SCAN and HSE06, without strain and with an older build. HSE06 relaxed the atoms to 0.005 eV/Å without strain, and to 0.01 at each strain of the series. DD-r²SCAN and r²SCAN each moved the atoms again, without strain. Each method has its own lattice and elastic constants, and its cutoff's middle is 510 eV in HSE06, 570 eV in DD-r²SCAN and 570 eV in r²SCAN. DD-r²SCAN is a dielectric-dependent global hybrid on r²SCAN, whose 23.6% of exact exchange is the inverse of r²SCAN's optical permittivity. G₀W₀ gives only the slope of the host's gap, on r²SCAN's orbitals and lattice and among 6×6×2 k-points, and warned that its gap or screening isn't converged. Each relaxed cell was searched for lower electronic states, with an open shell's net spin held. A strained one starts from the unstrained structure and magnetic order, so another form may come lower under strain. Dipoles come from the stress less the perfect supercell's, averaged over the defect's own symmetry. Charged formation energies have Kumagai and Oba's correction, with r²SCAN's static permittivity and its slope in the strain. Their dipoles take the band edge's own slope, in place of the program's estimated offset.", "known_error": "Against measurements, and as a share of their mean size, HSE06 missed the volumes of 12 dopants in Si, Ge, GaAs and diamond by 20% on average, the pressure shifts of 16 levels in Si, Ge, GaAs and InP by 19%, and the traceless dipoles of 6 defects in Si and diamond by 26%, with every clear sign right. Most of those levels' shifts are largely the band's own. No other host was checked, and so no oxide or nitride.", "definitions": "Strain and stress are positive in tension. The conventional cell's a lies along x and its b in the plane of x and y, and tensors are listed as xx, yy, zz, yz, xz and xy. The elastic dipole is minus the formation energy's slope in the strain, with the atoms' chemical potentials fixed. The relaxation volume is that energy's slope in the pressure, where 1 Å³ is 6.24 meV/GPa. It's the crystal's change of volume at a fixed number of sites. An atom's listed neighbours are only its nearest, and may leave out bonds that are over about a tenth longer. A charged defect's values depend on where its electrons go, and have the Fermi level tied to the valence band's top unless they name the conduction band. Where a strain splits either edge, dipoles and slopes take its mean, while the series takes the highest valence state and the lowest conduction one. Under biaxial strain the crystal is a film on the named plane with a free face, and under uniaxial stress a bar along the named direction with free sides, both by linear elasticity. Slopes are for the printed orientation under each equivalent plane or direction. The series takes at each sign the one that lowers the energy most, as if the defect could turn. Each charge is oriented and turned by itself, so the difference of two charges' printed slopes needn't be a level's. The values hold only for the printed form and its copies under the host's symmetry. Any form on an unlike site or along an unlike bond (basal instead of along c, or the reverse) wasn't strained, though it can lie close in energy and have slopes of the other sign.", "notes": [], "host_crystal": {"space_group": "P6_3mc", "a_b_c_Å": {"HSE06": [3.105, 3.105, 4.968], "DD-r²SCAN": [3.094, 3.094, 4.951], "r²SCAN": [3.107, 3.107, 4.979]}, "volume_per_atom_Å3": {"HSE06": 10.37, "DD-r²SCAN": 10.26, "r²SCAN": 10.41}, "bulk_modulus_GPa": {"HSE06": 212, "DD-r²SCAN": 220, "r²SCAN": 210}, "elastic_constants_in_HSE06_GPa": {"C11": 406, "C12": 140, "C13": 110, "C33": 381, "C44": 123, "C66": 133}, "band_gap_eV": {"HSE06": 5.62, "DD-r²SCAN": 6.79, "r²SCAN": 4.91}, "gap_under_pressure_meV_per_GPa": {"HSE06": 43.7, "DD-r²SCAN": 43.8, "r²SCAN": 42.1, "G₀W₀": 47.5}, "dipole_to_add_per_unit_charge_for_the_conduction_band_in_HSE06_eV": [12.2, 12.2, 4.4, 0.0, 0.0, 0.0]}, "states": [{"charge": 1, "net_spin_μB": 1, "structure_in_HSE06": {"point_group_within_0.04_Å": "m", "in_words": "One Si has 4 N at 1.77 Å, and lies on a site of Al, which in the perfect crystal has 4 neighbours at a mean 1.89 Å. One Be has 3 N at 1.70 to 1.78 Å, and lies 0.43 Å from a site of Al, which in the perfect crystal has 4 neighbours at a mean 1.89 Å. The largest moments, in μB, are 0.66 on N.", "nearest_atoms_Å": ["Be 0.79 0.45 1.02", "Si -0.79 -0.45 -1.02", "N 2.23 -0.41 0.88", "N 0.76 2.14 0.88", "N -0.73 -0.42 0.74", "N -0.79 -2.13 -1.59", "N 0.67 0.39 -1.60", "N -2.24 0.39 -1.59", "N 0.77 0.44 3.59"]}, "Bader_charges_and_volumes_in_HSE06": "Si +3.13 e and 3.4 Å³; Be +1.72 e and 1.8 Å³; the perfect host's Al +2.48 e and 3.7 Å³; the perfect host's N -2.48 e and 17.0 Å³", "elastic_dipole_eV": {"HSE06": [-11.7, -11.7, 2.0, 0.3, 0.6, 0.0], "DD-r²SCAN": [-11.9, -11.9, 2.3, 0.3, 0.6, 0.0], "r²SCAN": [-11.3, -11.4, 1.5, 0.3, 0.6, 0.0]}, "relaxation_volume_Å3": {"HSE06": -4.9, "DD-r²SCAN": -4.7, "r²SCAN": -5.0}, "relaxation_volume_with_the_Fermi_level_at_the_conduction_band_Å3": {"HSE06": 2.0, "DD-r²SCAN": 2.3, "r²SCAN": 1.8}, "slopes_of_the_formation_energy": {"meV_per_%_of_biaxial_strain": {"(0 0 1)": {"HSE06": 245, "DD-r²SCAN": 251, "r²SCAN": 235}}, "meV_per_%_of_strain_under_uniaxial_stress": {"[1 0 0], [1 1 0], [0 1 0]": {"HSE06": 87, "DD-r²SCAN": 89, "r²SCAN": 84}}}}, {"charge": 0, "net_spin_μB": 0, "structure_in_HSE06": {"point_group_within_0.1_Å": "1", "in_words": "One Be has 3 N at 1.78 to 1.80 Å and 1 N at 2.00 Å, and lies on a site of Al, which in the perfect crystal has 4 neighbours at a mean 1.89 Å. One Si has 4 N at 1.74 to 1.79 Å, and lies on a site of Al, which in the perfect crystal has 4 neighbours at a mean 1.89 Å.", "nearest_atoms_Å": ["Si 1.56 -0.03 -0.03", "Be -1.56 0.03 0.03", "N 0.13 -0.85 -0.57", "N 1.60 1.66 -0.59", "N 1.60 -0.02 1.75", "N -1.51 -0.01 1.81", "N 3.05 -0.86 -0.58", "N -1.52 1.71 -0.59", "N -2.99 -0.88 -0.59"]}, "Bader_charges_and_volumes_in_HSE06": "Be +1.72 e and 1.7 Å³; Si +3.13 e and 3.4 Å³", "elastic_dipole_eV": {"HSE06": [-10.2, -11.0, -9.6, 0.2, -0.3, -0.5], "DD-r²SCAN": [-10.2, -11.1, -9.7, 0.3, -0.4, -0.5], "r²SCAN": [-9.8, -10.7, -9.4, 0.2, -0.3, -0.5]}, "relaxation_volume_Å3": {"HSE06": -7.7, "DD-r²SCAN": -7.5, "r²SCAN": -7.6}, "slopes_of_the_formation_energy": {"meV_per_%_of_biaxial_strain": {"(0 0 1)": {"HSE06": 156, "DD-r²SCAN": 158, "r²SCAN": 153}}, "meV_per_%_of_strain_under_uniaxial_stress": {"[1 0 0]": {"HSE06": 50, "DD-r²SCAN": 51, "r²SCAN": 49}, "[1 1 0]": {"HSE06": 63, "DD-r²SCAN": 65, "r²SCAN": 63}, "[0 1 0]": {"HSE06": 53, "DD-r²SCAN": 53, "r²SCAN": 52}}}}], "levels": [{"transition": "(+1/0)", "notes": ["These charges' lowest forms are different centres, on unlike sites, along unlike axes or with their parts exchanged. So this level and its shifts hold only if the defect can move from one to the other.", "In r²SCAN it lies outside the gap."], "above_the_valence_band_eV": {"HSE06": 0.45, "DD-r²SCAN": 0.98, "r²SCAN": -0.02}, "growth_of_its_distance_from_the_valence_band_meV_per_GPa": {"HSE06": -17, "DD-r²SCAN": -17, "r²SCAN": -16}, "growth_of_its_distance_from_the_conduction_band_meV_per_GPa": {"HSE06": 61, "DD-r²SCAN": 61, "r²SCAN": 58}}], "agreement_of_the_methods": "Each of the defect's volumes and slopes has 3 methods. Of the 11 that aren't close to zero, they agree on every sign, and their range is a median 4% of the largest size. They agree on the order of the charges' volumes.", "series_in_HSE06": {"hydrostatic_pressure": {"volume_change_%": [-1.5, 0.0, 1.5], "pressure_GPa": [3.27, 0.0, -3.08], "band_gap_eV": [5.761, 5.623, 5.485], "charge_+1": {"change_in_formation_energy_meV": [-102, 0, 94], "the_same_at_the_conduction_band_meV": [36, 0, -44], "mean_distance_from_Si_to_its_4_nearest_N_Å": [1.766, 1.773, 1.78], "mean_distance_from_Be_to_its_3_nearest_N_Å": [1.713, 1.722, 1.731]}, "charge_0": {"change_in_formation_energy_meV": [-157, 0, 149], "mean_distance_from_Be_to_its_3_nearest_N_Å": [1.782, 1.791, 1.799], "mean_distance_from_Si_to_its_4_nearest_N_Å": [1.767, 1.774, 1.78]}, "(+1/0)_between_different_centres_above_the_valence_band_eV": [0.391, 0.446, 0.502]}, "biaxial_strain_on_(0 0 1)": {"strain_%": [-2.0, -1.0, 0.0, 1.0, 2.0], "stress_GPa": [-10.51, -5.05, 0.0, 4.65, 8.92], "volume_change_per_unit_strain": 1.42, "band_gap_eV": [6.014, 5.84, 5.623, 5.405, 5.189], "rise_of_the_valence_top_beyond_its_mean_slope_meV": [28, -2, 0, -4, -15], "charge_+1": {"change_in_formation_energy_meV": [-476, -251, 0, 237, 459], "the_same_at_the_conduction_band_meV": [-85, -33, 0, 19, 26], "mean_distance_from_Si_to_its_4_nearest_N_Å": [1.759, 1.766, 1.773, 1.78, 1.787], "mean_distance_from_Be_to_its_3_nearest_N_Å": [1.688, 1.705, 1.722, 1.74, 1.758]}, "charge_0": {"change_in_formation_energy_meV": [-337, -162, 0, 149, 283], "mean_distance_from_Be_to_its_3_nearest_N_Å": [1.78, 1.786, 1.791, 1.793, 1.792], "mean_distance_from_Si_to_its_4_nearest_N_Å": [1.761, 1.768, 1.774, 1.78, 1.785]}, "(+1/0)_between_different_centres_above_the_valence_band_eV": [0.585, 0.534, 0.446, 0.358, 0.27]}, "uniaxial_stress_along_[1 0 0]_unless_another_is_named": {"strain_%": [-1.0, 0.0, 1.0], "stress_GPa": [-3.53, 0.0, 3.35], "volume_change_per_unit_strain": 0.51, "band_gap_eV": [5.698, 5.623, 5.544], "charge_+1": {"change_in_formation_energy_meV": [-88, 0, 85], "the_same_at_the_conduction_band_meV": [-12, 0, 7], "mean_distance_from_Si_to_its_4_nearest_N_Å": [1.77, 1.773, 1.776], "mean_distance_from_Be_to_its_3_nearest_N_Å": [1.716, 1.722, 1.729]}, "charge_0": {"direction": ["[1 1 0]", null, "[1 0 0]"], "change_in_formation_energy_meV": [-64, 0, 48], "mean_distance_from_Be_to_its_3_nearest_N_Å": [1.784, 1.791, 1.787], "mean_distance_from_Si_to_its_4_nearest_N_Å": [1.771, 1.774, 1.775]}, "(+1/0)_between_different_centres_above_the_valence_band_eV": [0.47, 0.446, 0.409]}}, "run_times": ["HSE06 relaxation and search for lower states of the perfect supercell, in the DFT code (300 atoms): 30 s on one H100.", "HSE06 relaxation and search for lower states, in the DFT code, 2 runs (300 atoms): 31 to 39 s each on one H100.", "HSE06 relaxations and searches for lower states under strain of the perfect supercell, in the DFT code, 4 runs (300 atoms): 50 to 97 s each on one H200.", "HSE06 relaxations and searches for lower states under strain, in the DFT code, 2 runs (300 atoms): 192 to 193 s each on one H100.", "DD-r²SCAN relaxation and search for lower states of the perfect supercell, in the DFT code (300 atoms): 43 s on one H200.", "DD-r²SCAN relaxation and search for lower states, in the DFT code, 2 runs (300 atoms): 45 to 46 s each on one H100.", "r²SCAN relaxation and search for lower states of the perfect supercell, in the DFT code (300 atoms): 66 s on 16 vCPUs (AMD EPYC).", "r²SCAN relaxation and search for lower states, in the DFT code, 2 runs (300 atoms): 125 to 226 s each on 16 vCPUs (AMD EPYC 9755)."]}